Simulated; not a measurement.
{"material": "F-43m CuI(110) on P3m1 CuScS₂(11-20)", "family": "junctions of semiconductors and insulators", "design": {"substrate": "CuScS2", "film": "CuI", "fit": 1}, "method": "One abrupt interface between two stoichiometric slabs in vacuum, at 0 K, with the film strained to the substrate. Indices are on the axes of each space group's standard setting. Each crystal was relaxed beforehand in r²SCAN+rVV10 in VASP. The learned potential PET-MAD ranked its faces and endings, and with D3 chose the arrangement, and but for magnetic metals and some other magnets set the film's thinning and inner displacements and each slab's far face, which DFT holds as they are. r²SCAN+rVV10 in our DFT code (PAW, 480 eV, dipole correction) relaxed up to 6 Å on each side of the interface, and the same atoms of each slab alone, for up to three pairs of endings. The values are those of the pair with the highest work of separation less the cost of its two cuts, which is the potential's less what the bare slabs gain in DFT. Band edges are those of the unstrained bulk crystals in HSE06, plus any spin–orbit shift from r²SCAN in VASP, lined up by the atoms' potentials in each slab's middle, and followed to the interface along any field there.", "check_against_measurements": {"summary": "The valence offsets were compared with published measurements on 103 pairs, whatever face was measured, and the conduction offsets on 40, many of them derived from measured gaps. They were 0.91 and 0.93 eV off (root mean square). Half of the valence offsets were within 0.38 eV, but 19 missed by over 1 eV, and the worst by 3.9 eV. Sorted afterwards, those with a face that is said to be made neutral by a partly filled plane, or with a warning of a field, did no better than predicting no change, and those with a gap of over 6 eV were about 1.2 eV off. The work and the dipole are unchecked. About a fifth of the library was added after this comparison: most of its magnets, ordered alloys and semimetals, every crystal of over 24 atoms, and those with Pr, Nd or a noble gas.", "properties": {"valence offset": {"bar": "missed, with a mean error in a change of 0.92 eV, against a bar of 0.35 and 1.76 for predicting no change", "least_change_taken_as_resolved": "0.95 eV"}, "conduction offset": {"bar": "missed, with a mean error in a change of 0.70 eV, against a bar of 0.35 and 1.42 for predicting no change", "least_change_taken_as_resolved": "0.95 eV"}}}, "known_limit": "Our DFT code often warns that a k-mesh, which is shifted off Γ, lacks the crystal's symmetry. For 107 bulk crystals with that warning, the HSE06 gaps were within 0.1 eV of VASP's. Its effect on the slabs is untested.", "warnings": ["Nothing tests how far the two crystals would react in time, or whether this interface could be grown. Other faces, endings or oxygen contents can give very different values."], "caution": "Some of these results are doubtful; see the notes after them.", "substrate": {"formula": "CuScS2", "space_group": "P3m1", "lattice_lengths_A": [3.725, 3.725, 5.982], "face": "(11-20)", "cells_in_the_ending": 1, "outer_planes_before_relaxing": "CuScS₂, CuScS₂ at 1.9 Å", "on_the_relaxed_bare_face": "each element's outermost atom lies at a depth of 0.0 Å for S, 0.4 Å for Sc and 0.6 Å for Cu", "hse06_gap_eV": 1.85, "r2scan_rvv10_gap_without_spin_orbit_coupling_eV": 1.05, "spin_orbit_coupling_included": true, "bare_ionisation_energy_eV": 5.45, "bare_electron_affinity_eV": 3.61}, "film": {"formula": "CuI", "space_group": "F-43m", "lattice_lengths_A": [5.985, 5.985, 5.985], "face": "(110)", "cells_in_the_ending": 1, "outer_planes_before_relaxing": "CuI, CuI at 2.1 Å", "on_the_relaxed_bare_face": "each element's outermost atom lies at a depth of 0.0 Å for I and 1.2 Å for Cu", "note": "The lattice lengths are the unstrained crystal's, and the bare levels the strained film's.", "hse06_gap_eV": 2.56, "r2scan_rvv10_gap_without_spin_orbit_coupling_eV": 1.67, "spin_orbit_coupling_included": true, "bare_ionisation_energy_eV": 5.42, "bare_electron_affinity_eV": 2.87}, "fit": "3 cells of CuI(110) on 2 of CuScS₂(11-20), with [001] along [0001], in 77.2 Å² and 150 atoms; the film is strained by +1.6% and −0.1% in the plane and −0.4% along its normal", "values": {"valence_offset_eV": 0.83, "conduction_offset_eV": 1.54, "work_of_separation_J_per_m2": 0.44, "shortest_distance_across_A": 2.17, "interface_dipole_eV": 0.8, "alignment": "staggered (type II), with the lower conduction edge in CuScS₂ and the higher valence edge in CuI"}, "standard_errors": {}, "definitions": {"valence_offset_eV": "The film's valence edge less the substrate's.", "conduction_offset_eV": "The film's conduction edge less the substrate's.", "work_of_separation_J_per_m2": "The energy to part the interface into two relaxed slabs, with the film still strained.", "shortest_distance_across_A": "The shortest distance between an atom of the substrate and one of the film.", "interface_dipole_eV": "How far joining raises the film's levels against the substrate's, from where a common vacuum level puts them."}, "search": ["the learned potential PET-MAD, with D3's dispersion, relaxed 32 placings, and has a work of separation of 0.47 J/m² for this one", "CuScS₂ ends, before relaxing and in one cell of its face, in CuScS₂, CuScS₂ at 1.9 Å", "CuI ends, before relaxing and in one cell of its face, in CuI, CuI at 2.1 Å"], "other_endings": [], "bonding": "shortest distance across 2.17 Å (Cu–S, the film's atom first); contacts within 1.17 times their covalent radii and 0.7 Å of both atoms' shortest: Cu–S 3.9 per nm² at 2.17–2.25 Å, Cu–Cu 1.3 per nm² at 2.76 Å, I–Sc 2.6 per nm² at 2.94–3.10 Å", "structure": {"cell_A": [[5.982, 0.0, 0.0], [0.0, 12.903, 0.0], [0.0, 0.0, 53.76]], "symbols": "Cu Sc S S Cu Sc S S Cu Sc S S Cu Sc S S Cu Sc S S Cu Sc S S Cu Sc S S Cu Sc S S Cu Sc S S Cu Sc S S Cu Sc S S Cu Sc S S Cu Sc S S Cu Sc S S Cu Sc S S Cu Sc S S Cu Sc S S Cu Sc S S Cu Sc S S Cu Sc S S Cu Sc S S Cu Sc S S Cu Sc S S Cu Sc S S Cu I Cu I Cu I Cu I Cu I Cu I Cu I Cu I Cu I Cu I Cu I Cu I Cu I Cu I Cu I Cu I Cu I Cu I Cu I Cu I Cu I Cu I Cu I Cu I Cu I Cu I Cu I", "substrate_atoms": 96, "positions_from_the_learned_potential_A": [[0.23, 3.69, 7.44], [3.54, 1.04, 7.23], [2.24, 3.06, 6.78], [4.95, 5.47, 6.85], [5.87, 12.84, 8.73], [3.5, 4.26, 8.61], [2.14, 12.85, 8.86], [5.12, 2.17, 8.77], [5.95, 3.25, 10.66], [3.54, 1.07, 10.71], [2.21, 3.23, 10.63], [5.05, 5.38, 10.66], [5.91, 0.0, 12.5], [3.53, 4.3, 12.5], [2.18, 0.0, 12.5], [5.08, 2.15, 12.5], [5.91, 3.23, 14.37], [3.53, 1.08, 14.37], [2.18, 3.23, 14.37], [5.08, 5.38, 14.37], [5.91, 0.0, 16.23], [3.53, 4.3, 16.23], [2.18, 0.0, 16.23], [5.08, 2.15, 16.23], [5.91, 3.23, 18.09], [3.53, 1.08, 18.09], [2.18, 3.23, 18.09], [5.08, 5.38, 18.09], [5.91, 0.0, 19.95], [3.53, 4.3, 19.95], [2.18, 0.0, 19.95], [5.08, 2.15, 19.95], [5.91, 3.23, 21.82], [3.53, 1.08, 21.82], [2.18, 3.23, 21.82], [5.08, 5.38, 21.82], [5.96, 12.89, 23.67], [3.58, 4.23, 23.62], [2.22, 0.03, 23.75], [5.07, 2.11, 23.64], [5.95, 3.21, 25.42], [3.55, 1.02, 25.77], [2.24, 3.22, 25.6], [5.09, 5.41, 25.47], [0.33, 0.35, 27.01], [3.8, 4.32, 27.25], [2.36, 12.77, 27.76], [5.12, 2.24, 27.28], [0.23, 10.14, 7.44], [3.54, 7.5, 7.23], [2.24, 9.51, 6.78], [4.95, 11.92, 6.85], [5.87, 6.39, 8.73], [3.5, 10.71, 8.61], [2.14, 6.4, 8.86], [5.12, 8.62, 8.77], [5.95, 9.7, 10.66], [3.54, 7.52, 10.71], [2.21, 9.68, 10.63], [5.05, 11.83, 10.66], [5.91, 6.45, 12.5], [3.53, 10.75, 12.5], [2.18, 6.45, 12.5], [5.08, 8.6, 12.5], [5.91, 9.68, 14.37], [3.53, 7.53, 14.37], [2.18, 9.68, 14.37], [5.08, 11.83, 14.37], [5.91, 6.45, 16.23], [3.53, 10.75, 16.23], [2.18, 6.45, 16.23], [5.08, 8.6, 16.23], [5.91, 9.68, 18.09], [3.53, 7.53, 18.09], [2.18, 9.68, 18.09], [5.08, 11.83, 18.09], [5.91, 6.45, 19.95], [3.53, 10.75, 19.95], [2.18, 6.45, 19.95], [5.08, 8.6, 19.95], [5.91, 9.68, 21.82], [3.53, 7.53, 21.82], [2.18, 9.68, 21.82], [5.08, 11.83, 21.82], [5.93, 6.54, 23.58], [3.52, 10.77, 23.66], [2.19, 6.42, 23.69], [5.07, 8.63, 23.66], [5.97, 9.69, 25.52], [3.53, 7.59, 25.6], [2.23, 9.74, 25.62], [5.15, 11.86, 25.61], [1.41, 5.44, 25.69], [3.78, 10.7, 27.36], [2.39, 6.36, 27.52], [5.05, 8.58, 27.27], [0.2, 12.42, 45.82], [5.44, 1.67, 46.98], [4.09, 1.67, 44.83], [2.51, 12.42, 44.71], [0.88, 12.42, 42.72], [5.41, 1.66, 42.59], [3.84, 1.66, 40.53], [2.37, 12.41, 40.53], [0.85, 12.41, 38.42], [5.36, 1.66, 38.42], [3.84, 1.66, 36.31], [2.37, 12.41, 36.31], [0.84, 12.34, 34.19], [5.44, 1.64, 34.35], [3.79, 1.47, 32.38], [2.3, 12.34, 32.08], [1.07, 12.59, 29.58], [5.45, 1.55, 30.46], [0.2, 3.82, 45.82], [5.44, 5.97, 46.98], [4.09, 5.97, 44.83], [2.51, 3.82, 44.71], [0.88, 3.81, 42.72], [5.41, 5.97, 42.59], [3.84, 5.96, 40.53], [2.37, 3.81, 40.53], [0.85, 3.81, 38.42], [5.36, 5.96, 38.42], [3.84, 5.96, 36.31], [2.37, 3.81, 36.31], [0.81, 3.85, 34.16], [5.39, 6.02, 34.19], [3.85, 6.09, 32.1], [2.56, 3.8, 32.27], [0.48, 3.77, 30.92], [5.15, 5.59, 29.8], [0.2, 8.12, 45.82], [5.44, 10.27, 46.98], [4.09, 10.27, 44.83], [2.51, 8.12, 44.71], [0.88, 8.11, 42.72], [5.41, 10.27, 42.59], [3.84, 10.26, 40.53], [2.37, 8.11, 40.53], [0.85, 8.11, 38.42], [5.36, 10.26, 38.42], [3.84, 10.26, 36.31], [2.37, 8.11, 36.31], [0.98, 8.14, 34.08], [5.35, 10.22, 34.2], [3.83, 10.25, 32.08], [2.35, 8.14, 31.92], [0.34, 6.94, 27.89], [5.28, 10.65, 29.95]], "relaxed_positions_A": [[0.23, 3.69, 7.44], [3.54, 1.04, 7.23], [2.24, 3.06, 6.78], [4.95, 5.47, 6.85], [5.87, 12.84, 8.73], [3.5, 4.26, 8.61], [2.14, 12.85, 8.86], [5.12, 2.17, 8.77], [5.95, 3.25, 10.66], [3.54, 1.07, 10.71], [2.21, 3.23, 10.63], [5.05, 5.38, 10.66], [5.91, 0.0, 12.5], [3.53, 4.3, 12.5], [2.18, 0.0, 12.5], [5.08, 2.15, 12.5], [5.91, 3.23, 14.37], [3.53, 1.08, 14.37], [2.18, 3.23, 14.37], [5.08, 5.38, 14.37], [5.91, 0.0, 16.23], [3.53, 4.3, 16.23], [2.18, 0.0, 16.23], [5.08, 2.15, 16.23], [5.91, 3.23, 18.09], [3.53, 1.08, 18.09], [2.18, 3.23, 18.09], [5.08, 5.38, 18.09], [5.91, 0.0, 19.95], [3.53, 4.3, 19.95], [2.18, 0.0, 19.95], [5.08, 2.15, 19.95], [5.91, 3.23, 21.82], [3.53, 1.08, 21.82], [2.18, 3.23, 21.82], [5.08, 5.38, 21.82], [5.96, 12.89, 23.66], [3.58, 4.24, 23.63], [2.22, 0.03, 23.74], [5.08, 2.12, 23.64], [5.94, 3.23, 25.44], [3.55, 1.02, 25.79], [2.23, 3.22, 25.59], [5.07, 5.4, 25.46], [0.29, 0.33, 27.06], [3.79, 4.32, 27.27], [2.35, 12.77, 27.74], [5.13, 2.25, 27.28], [0.23, 10.14, 7.44], [3.54, 7.5, 7.23], [2.24, 9.51, 6.78], [4.95, 11.92, 6.85], [5.87, 6.39, 8.73], [3.5, 10.71, 8.61], [2.14, 6.4, 8.86], [5.12, 8.62, 8.77], [5.95, 9.7, 10.66], [3.54, 7.52, 10.71], [2.21, 9.68, 10.63], [5.05, 11.83, 10.66], [5.91, 6.45, 12.5], [3.53, 10.75, 12.5], [2.18, 6.45, 12.5], [5.08, 8.6, 12.5], [5.91, 9.68, 14.37], [3.53, 7.53, 14.37], [2.18, 9.68, 14.37], [5.08, 11.83, 14.37], [5.91, 6.45, 16.23], [3.53, 10.75, 16.23], [2.18, 6.45, 16.23], [5.08, 8.6, 16.23], [5.91, 9.68, 18.09], [3.53, 7.53, 18.09], [2.18, 9.68, 18.09], [5.08, 11.83, 18.09], [5.91, 6.45, 19.95], [3.53, 10.75, 19.95], [2.18, 6.45, 19.95], [5.08, 8.6, 19.95], [5.91, 9.68, 21.82], [3.53, 7.53, 21.82], [2.18, 9.68, 21.82], [5.08, 11.83, 21.82], [5.92, 6.55, 23.59], [3.53, 10.78, 23.68], [2.19, 6.41, 23.68], [5.07, 8.64, 23.66], [5.96, 9.71, 25.53], [3.51, 7.59, 25.61], [2.23, 9.74, 25.62], [5.15, 11.87, 25.6], [1.38, 5.45, 25.7], [3.8, 10.7, 27.39], [2.36, 6.35, 27.51], [5.06, 8.56, 27.24], [0.2, 12.42, 45.81], [5.44, 1.67, 46.98], [4.1, 1.67, 44.82], [2.51, 12.42, 44.7], [0.88, 12.41, 42.72], [5.41, 1.66, 42.58], [3.84, 1.66, 40.52], [2.37, 12.41, 40.53], [0.85, 12.41, 38.42], [5.36, 1.66, 38.42], [3.84, 1.66, 36.31], [2.37, 12.41, 36.31], [0.83, 12.34, 34.21], [5.43, 1.64, 34.34], [3.75, 1.48, 32.42], [2.29, 12.34, 32.07], [1.12, 12.61, 29.62], [5.4, 1.52, 30.45], [0.2, 3.82, 45.81], [5.44, 5.97, 46.98], [4.1, 5.97, 44.82], [2.51, 3.82, 44.7], [0.88, 3.81, 42.72], [5.41, 5.96, 42.58], [3.84, 5.96, 40.52], [2.37, 3.81, 40.53], [0.85, 3.81, 38.42], [5.36, 5.96, 38.42], [3.84, 5.96, 36.31], [2.37, 3.81, 36.31], [0.81, 3.84, 34.18], [5.4, 6.02, 34.18], [3.81, 6.09, 32.15], [2.53, 3.8, 32.25], [0.47, 3.72, 30.9], [5.12, 5.54, 29.78], [0.2, 8.12, 45.81], [5.44, 10.27, 46.98], [4.1, 10.27, 44.82], [2.51, 8.12, 44.7], [0.88, 8.11, 42.72], [5.41, 10.27, 42.58], [3.84, 10.26, 40.52], [2.37, 8.11, 40.53], [0.85, 8.11, 38.42], [5.36, 10.26, 38.42], [3.84, 10.26, 36.31], [2.37, 8.11, 36.31], [0.99, 8.14, 34.08], [5.35, 10.21, 34.18], [3.82, 10.24, 32.09], [2.33, 8.13, 31.86], [0.32, 6.93, 27.96], [5.27, 10.65, 29.93]], "largest_force_eV_per_A": 0.041}, "notes_on_the_results": {"warnings": ["The joined cell has rearranged, moving an atom of Cu in CuScS₂ by 2.5 Å and an atom of Cu in CuI by 2.4 Å, and another search could end elsewhere.", "The crystals have begun to react or mix, and the values include that. These atoms have lost at least half of their shortest bonds to their own crystal, and are bonded to the other: 1 S of CuScS₂ (from Cu to Cu) and 1 Cu of CuI (from I to S).", "Alone, the slab of CuI has rearranged, moving an atom of Cu by 1.4 Å. Its bare levels are that slab's, and the work is measured against it."]}, "run_times": ["structure search with the learned potential PET-MAD and D3 (150 atoms): 356 s on 16 vCPUs (AMD EPYC).", "r²SCAN+rVV10 potentials and edges of a bulk crystal in our DFT code, 2 runs (2 to 4 atoms): 6 to 13 s each on 16 vCPUs (AMD EPYC, Intel Xeon).", "HSE06 band edges of a bulk crystal in our DFT code, 2 runs (2 to 4 atoms): 7 to 11 s each on 16 vCPUs (AMD EPYC, Intel Xeon).", "r²SCAN+rVV10 relaxation of a slab in our DFT code, 3 runs (54 to 150 atoms): 65 to 1,117 s each on 16 vCPUs (Intel Xeon).", "r²SCAN+rVV10 single point of a slab in our DFT code, 3 runs (54 to 150 atoms): 57 to 404 s each on 16 vCPUs (Intel Xeon)."]}